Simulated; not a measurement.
{"series": "Clusters of 4 atoms on bare InP(110)", "what_changes": "the metal", "about": "These values are gathered from the members' own records, and the series may have further members that aren't given here. A pair of members is compared in the methods that have both. The methods disagree on it if two put it in opposite orders, each by more than any stated margin, and it's otherwise too close to tell if one is within that margin. Signs are counted likewise. A percentage is null where the mean size is within the margin. Agreement between methods doesn't show that they're right.", "quantities": [{"quantity": "heaped less flat, for the whole cluster (positive if flat is lower), in eV", "methods_and_checks": ["Slab DFT in our DFT code, on the lowest flat and heaped clusters that a search with learned potentials and DFT found. Each semilocal method relaxed those, and any hybrid's or VASP's values are single points. A positive binding is a gain. One that breaks or much stretches a bond of the slab counts as reacted, and is used only where no other was found, or where most clusters react. A cluster is heaped if an atom sits on top of others, or stands over 1.2 Å above one and clearly further from the slab, so an upright one counts. Any other is called flat, and can be tilted, puckered or even three-dimensional. Either may be a saddle. This method missed our own marks against measurements. In r²SCAN+rVV10, dimers' binding on metals had a median error of 47% (0.09 eV; always guessing the measured median gives 34%), too strong in 6 of 14, with the right sign in 10 of 11 changes over 0.1 eV. Lone atoms' binding, nearly all on metals, had a median error of 26% (0.53 eV; always guessing the measured median gives 15%), too strong in 21 of 26, with the right sign in 48 of 62 changes over 0.1 eV. Whether the flat cluster of six is the lower gave the observed wetting in 50 of 59 pairs, and wrongly said 'wets' in 9 and 'does not wet' in 0, while guessing that metals alone are wetted gets 50. No nitride, silica or passivated face was among these. The search can miss a form's lowest cluster, and the slab, its mesh or a sheet's cell can be too small. A search of twice the effort from another seed, on 25 random pairs whose surface mostly stays intact, ended over 0.1 eV lower for 8 of 129 structures and as much higher for 1 (by at most 1.2 eV, or 11% of that one's binding against free atoms). It found 6 forms that the first hadn't, and missed 3. With a denser mesh (and a metal one layer thicker) or a wider sheet, the binding per atom of 12 clusters of four against free atoms moved by at most 0.09 eV (2%). Heaped less flat moved by at most 0.11 eV (10% of its mean size), but for one case whose new search missed the lowest heap, by 2.0 eV."], "members": [{"member": "Ag", "note": "Its flat form's atoms differ in height by 1.0 Å, so that form isn't a level layer. Its heaped form reaches 2.8 Å deeper than the flat one, into the surface or a hollow of it, and so isn't a mound on top. Its own record lists doubts.", "r²SCAN+rVV10": -0.04, "PBEsol": -0.2, "rev-vdW-DF2": -0.02, "HSE06+D3(BJ)": -0.1}, {"member": "Al", "note": "Its flat form's atoms differ in height by 1.1 Å, so that form isn't a level layer. Its heaped form reaches 1.5 Å deeper than the flat one, into the surface or a hollow of it, and so isn't a mound on top. A reacted structure lies 0.7 eV lower in r²SCAN+rVV10. Its own record lists doubts.", "r²SCAN+rVV10": 1.08, "PBEsol": 0.94, "rev-vdW-DF2": 0.79, "HSE06+D3(BJ)": 0.99}, {"member": "Au", "note": "Its flat form's atoms differ in height by 1.2 Å, so that form isn't a level layer. A reacted structure lies 0.5 eV lower in r²SCAN+rVV10. Its own record lists doubts.", "r²SCAN+rVV10": 0.74, "PBEsol": 0.67, "rev-vdW-DF2": 0.59, "HSE06+D3(BJ)": 0.76}, {"member": "Bi", "r²SCAN+rVV10": 0.51, "PBEsol": 0.43, "rev-vdW-DF2": 0.46, "HSE06+D3(BJ)": 0.54}, {"member": "Cu", "note": "Its heaped form reaches 2.3 Å deeper than the flat one, into the surface or a hollow of it, and so isn't a mound on top. A reacted structure lies 1.8 eV lower in r²SCAN+rVV10. Its own record lists doubts.", "r²SCAN+rVV10": -0.35, "PBEsol": -0.47, "rev-vdW-DF2": -0.35, "HSE06+D3(BJ)": -0.52}, {"member": "In", "note": "Its flat form's atoms differ in height by 1.3 Å, so that form isn't a level layer.", "r²SCAN+rVV10": 1.0, "PBEsol": 0.89, "rev-vdW-DF2": 0.89, "HSE06+D3(BJ)": 1.04}, {"member": "Mn", "note": "Its flat form's atoms differ in height by 1.0 Å, so that form isn't a level layer. Its heaped form reaches 1.5 Å deeper than the flat one, into the surface or a hollow of it, and so isn't a mound on top. A reacted structure lies 0.8 eV lower in r²SCAN+rVV10. In HSE06+D3(BJ), PBEsol and rev-vdW-DF2 a structure is from another search. Its own record lists doubts.", "r²SCAN+rVV10": -0.75, "PBEsol": -1.0, "rev-vdW-DF2": -0.34, "HSE06+D3(BJ)": -0.92}, {"member": "Sb", "r²SCAN+rVV10": 0.43, "PBEsol": 0.36, "rev-vdW-DF2": 0.41, "HSE06+D3(BJ)": 0.45}, {"member": "Zn", "note": "Its flat form's atoms differ in height by 1.2 Å, so that form isn't a level layer. Its own record lists doubts.", "r²SCAN+rVV10": 0.65, "PBEsol": 0.6, "rev-vdW-DF2": 0.53, "HSE06+D3(BJ)": 0.68}], "agreement": {"margin": 0.05, "all methods": {"on_each_member's_sign": {"agree": 8, "disagree": 0, "too_close_to_tell": 1}, "on_each_pair's_order": {"agree": 33, "disagree": 1, "too_close_to_tell": 2}}, "PBEsol against r²SCAN+rVV10": {"on_each_member's_sign": {"agree": 8, "disagree": 0, "too_close_to_tell": 1}, "on_each_pair's_order": {"agree": 35, "disagree": 0, "too_close_to_tell": 1}, "mean_difference": -0.117, "mean_absolute_difference_as_percent_of_the_mean_size": 18.9, "mean_absolute_difference_in_changes_between_members_as_percent_of_their_mean_size": 9.5}, "rev-vdW-DF2 against r²SCAN+rVV10": {"on_each_member's_sign": {"agree": 8, "disagree": 0, "too_close_to_tell": 1}, "on_each_pair's_order": {"agree": 33, "disagree": 1, "too_close_to_tell": 2}, "mean_difference": -0.0344, "mean_absolute_difference_as_percent_of_the_mean_size": 21.1, "mean_absolute_difference_in_changes_between_members_as_percent_of_their_mean_size": 27.7}, "HSE06+D3(BJ) against r²SCAN+rVV10": {"on_each_member's_sign": {"agree": 8, "disagree": 0, "too_close_to_tell": 1}, "on_each_pair's_order": {"agree": 35, "disagree": 0, "too_close_to_tell": 1}, "mean_difference": -0.0389, "mean_absolute_difference_as_percent_of_the_mean_size": 11.4, "mean_absolute_difference_in_changes_between_members_as_percent_of_their_mean_size": 13.4}}}, {"quantity": "binding per atom, against lone adatoms, in eV", "methods_and_checks": ["Slab DFT in our DFT code, on the lowest flat and heaped clusters that a search with learned potentials and DFT found. Each semilocal method relaxed those, and any hybrid's or VASP's values are single points. A positive binding is a gain. One that breaks or much stretches a bond of the slab counts as reacted, and is used only where no other was found, or where most clusters react. A cluster is heaped if an atom sits on top of others, or stands over 1.2 Å above one and clearly further from the slab, so an upright one counts. Any other is called flat, and can be tilted, puckered or even three-dimensional. Either may be a saddle. This method missed our own marks against measurements. In r²SCAN+rVV10, dimers' binding on metals had a median error of 47% (0.09 eV; always guessing the measured median gives 34%), too strong in 6 of 14, with the right sign in 10 of 11 changes over 0.1 eV. Lone atoms' binding, nearly all on metals, had a median error of 26% (0.53 eV; always guessing the measured median gives 15%), too strong in 21 of 26, with the right sign in 48 of 62 changes over 0.1 eV. Whether the flat cluster of six is the lower gave the observed wetting in 50 of 59 pairs, and wrongly said 'wets' in 9 and 'does not wet' in 0, while guessing that metals alone are wetted gets 50. No nitride, silica or passivated face was among these. The search can miss a form's lowest cluster, and the slab, its mesh or a sheet's cell can be too small. A search of twice the effort from another seed, on 25 random pairs whose surface mostly stays intact, ended over 0.1 eV lower for 8 of 129 structures and as much higher for 1 (by at most 1.2 eV, or 11% of that one's binding against free atoms). It found 6 forms that the first hadn't, and missed 3. With a denser mesh (and a metal one layer thicker) or a wider sheet, the binding per atom of 12 clusters of four against free atoms moved by at most 0.09 eV (2%). Heaped less flat moved by at most 0.11 eV (10% of its mean size), but for one case whose new search missed the lowest heap, by 2.0 eV."], "members": [{"member": "Ag", "note": "Its flat form's atoms differ in height by 1.0 Å, so that form isn't a level layer. Its heaped form reaches 2.8 Å deeper than the flat one, into the surface or a hollow of it, and so isn't a mound on top. Its own record lists doubts.", "r²SCAN+rVV10": 0.54, "PBEsol": 0.57, "rev-vdW-DF2": 0.49, "HSE06+D3(BJ)": 0.59}, {"member": "Al", "note": "Its flat form's atoms differ in height by 1.1 Å, so that form isn't a level layer. Its heaped form reaches 1.5 Å deeper than the flat one, into the surface or a hollow of it, and so isn't a mound on top. A reacted structure lies 0.7 eV lower in r²SCAN+rVV10. Its own record lists doubts.", "r²SCAN+rVV10": 0.48, "PBEsol": 0.43, "rev-vdW-DF2": 0.39, "HSE06+D3(BJ)": 0.53}, {"member": "Au", "note": "Its flat form's atoms differ in height by 1.2 Å, so that form isn't a level layer. A reacted structure lies 0.5 eV lower in r²SCAN+rVV10. Its own record lists doubts.", "r²SCAN+rVV10": 0.58, "PBEsol": 0.59, "rev-vdW-DF2": 0.51, "HSE06+D3(BJ)": 0.61}, {"member": "Bi", "r²SCAN+rVV10": 0.73, "PBEsol": 0.77, "rev-vdW-DF2": 0.72, "HSE06+D3(BJ)": 0.8}, {"member": "Cu", "note": "In r²SCAN+rVV10 the lone adatom has sunk into the surface, while 3 of the 4 atoms of the cluster that the energies use lie over 1.5 Å higher. So its bindings against lone adatoms include the cost of bringing those up, and don't say how atoms bind when they meet on top of the surface. Its heaped form reaches 2.3 Å deeper than the flat one, into the surface or a hollow of it, and so isn't a mound on top. A reacted structure lies 1.8 eV lower in r²SCAN+rVV10. Its own record lists doubts.", "r²SCAN+rVV10": 0.53, "PBEsol": 0.52, "rev-vdW-DF2": 0.59, "HSE06+D3(BJ)": 0.58}, {"member": "In", "note": "Its flat form's atoms differ in height by 1.3 Å, so that form isn't a level layer.", "r²SCAN+rVV10": 0.3, "PBEsol": 0.32, "rev-vdW-DF2": 0.29, "HSE06+D3(BJ)": 0.32}, {"member": "Mg", "note": "Its flat form's atoms differ in height by 1.6 Å, so that form isn't a level layer. A reacted structure lies 1.5 eV lower in r²SCAN+rVV10. Its own record lists doubts.", "r²SCAN+rVV10": -0.19, "PBEsol": -0.19, "HSE06+D3(BJ)": -0.17}, {"member": "Mn", "note": "Its flat form's atoms differ in height by 1.0 Å, so that form isn't a level layer. Its heaped form reaches 1.5 Å deeper than the flat one, into the surface or a hollow of it, and so isn't a mound on top. A reacted structure lies 0.8 eV lower in r²SCAN+rVV10. In HSE06+D3(BJ), PBEsol and rev-vdW-DF2 a structure is from another search. Its own record lists doubts.", "r²SCAN+rVV10": 0.45, "PBEsol": 0.84, "rev-vdW-DF2": 0.64, "HSE06+D3(BJ)": 0.34}, {"member": "Sb", "r²SCAN+rVV10": 0.8, "PBEsol": 0.83, "rev-vdW-DF2": 0.77, "HSE06+D3(BJ)": 0.87}, {"member": "Zn", "note": "Its flat form's atoms differ in height by 1.2 Å, so that form isn't a level layer. Its own record lists doubts.", "r²SCAN+rVV10": 0.0, "PBEsol": 0.02, "rev-vdW-DF2": -0.02, "HSE06+D3(BJ)": -0.03}], "agreement": {"margin": 0.04, "all methods": {"on_each_member's_sign": {"agree": 9, "disagree": 0, "too_close_to_tell": 1}, "on_each_pair's_order": {"agree": 35, "disagree": 7, "too_close_to_tell": 3}}, "PBEsol against r²SCAN+rVV10": {"on_each_member's_sign": {"agree": 9, "disagree": 0, "too_close_to_tell": 1}, "on_each_pair's_order": {"agree": 37, "disagree": 4, "too_close_to_tell": 4}, "mean_difference": 0.048, "mean_absolute_difference_as_percent_of_the_mean_size": 13.0, "mean_absolute_difference_in_changes_between_members_as_percent_of_their_mean_size": 28.7}, "HSE06+D3(BJ) against r²SCAN+rVV10": {"on_each_member's_sign": {"agree": 9, "disagree": 0, "too_close_to_tell": 1}, "on_each_pair's_order": {"agree": 40, "disagree": 0, "too_close_to_tell": 5}, "mean_difference": 0.022, "mean_absolute_difference_as_percent_of_the_mean_size": 10.9, "mean_absolute_difference_in_changes_between_members_as_percent_of_their_mean_size": 16.4}, "rev-vdW-DF2 against r²SCAN+rVV10": {"on_each_member's_sign": {"agree": 8, "disagree": 0, "too_close_to_tell": 1}, "on_each_pair's_order": {"agree": 29, "disagree": 4, "too_close_to_tell": 3}, "mean_difference": -0.00333, "mean_absolute_difference_as_percent_of_the_mean_size": 12.0, "mean_absolute_difference_in_changes_between_members_as_percent_of_their_mean_size": 33.5}}}, {"quantity": "energy per atom over the bulk metal, in eV", "methods_and_checks": ["Slab DFT in our DFT code, on the lowest flat and heaped clusters that a search with learned potentials and DFT found. Each semilocal method relaxed those, and any hybrid's or VASP's values are single points. A positive binding is a gain. One that breaks or much stretches a bond of the slab counts as reacted, and is used only where no other was found, or where most clusters react. A cluster is heaped if an atom sits on top of others, or stands over 1.2 Å above one and clearly further from the slab, so an upright one counts. Any other is called flat, and can be tilted, puckered or even three-dimensional. Either may be a saddle. This method missed our own marks against measurements. In r²SCAN+rVV10, dimers' binding on metals had a median error of 47% (0.09 eV; always guessing the measured median gives 34%), too strong in 6 of 14, with the right sign in 10 of 11 changes over 0.1 eV. Lone atoms' binding, nearly all on metals, had a median error of 26% (0.53 eV; always guessing the measured median gives 15%), too strong in 21 of 26, with the right sign in 48 of 62 changes over 0.1 eV. Whether the flat cluster of six is the lower gave the observed wetting in 50 of 59 pairs, and wrongly said 'wets' in 9 and 'does not wet' in 0, while guessing that metals alone are wetted gets 50. No nitride, silica or passivated face was among these. The search can miss a form's lowest cluster, and the slab, its mesh or a sheet's cell can be too small. A search of twice the effort from another seed, on 25 random pairs whose surface mostly stays intact, ended over 0.1 eV lower for 8 of 129 structures and as much higher for 1 (by at most 1.2 eV, or 11% of that one's binding against free atoms). It found 6 forms that the first hadn't, and missed 3. With a denser mesh (and a metal one layer thicker) or a wider sheet, the binding per atom of 12 clusters of four against free atoms moved by at most 0.09 eV (2%). Heaped less flat moved by at most 0.11 eV (10% of its mean size), but for one case whose new search missed the lowest heap, by 2.0 eV."], "members": [{"member": "Ag", "note": "Its flat form's atoms differ in height by 1.0 Å, so that form isn't a level layer. Its heaped form reaches 2.8 Å deeper than the flat one, into the surface or a hollow of it, and so isn't a mound on top. Its own record lists doubts.", "r²SCAN+rVV10": 0.68, "PBEsol": 0.57, "rev-vdW-DF2": 0.57}, {"member": "Al", "note": "Its flat form's atoms differ in height by 1.1 Å, so that form isn't a level layer. Its heaped form reaches 1.5 Å deeper than the flat one, into the surface or a hollow of it, and so isn't a mound on top. A reacted structure lies 0.7 eV lower in r²SCAN+rVV10. Its own record lists doubts.", "r²SCAN+rVV10": 0.68, "PBEsol": 0.69, "rev-vdW-DF2": 0.51}, {"member": "Au", "note": "Its flat form's atoms differ in height by 1.2 Å, so that form isn't a level layer. A reacted structure lies 0.5 eV lower in r²SCAN+rVV10. Its own record lists doubts.", "r²SCAN+rVV10": 0.62, "PBEsol": 0.55, "rev-vdW-DF2": 0.49}, {"member": "Cu", "note": "Its heaped form reaches 2.3 Å deeper than the flat one, into the surface or a hollow of it, and so isn't a mound on top. A reacted structure lies 1.8 eV lower in r²SCAN+rVV10. Its own record lists doubts.", "r²SCAN+rVV10": 0.85, "PBEsol": 0.75, "rev-vdW-DF2": 0.71}, {"member": "Mg", "note": "Its flat form's atoms differ in height by 1.6 Å, so that form isn't a level layer. A reacted structure lies 1.5 eV lower in r²SCAN+rVV10. Its own record lists doubts.", "r²SCAN+rVV10": 0.19, "PBEsol": 0.23}, {"member": "Zn", "note": "Its flat form's atoms differ in height by 1.2 Å, so that form isn't a level layer. Its own record lists doubts.", "r²SCAN+rVV10": 0.58, "PBEsol": 0.56, "rev-vdW-DF2": 0.37}], "agreement": {"margin": 0.04, "all methods": {"on_each_member's_sign": {"agree": 6, "disagree": 0}, "on_each_pair's_order": {"agree": 10, "disagree": 1, "too_close_to_tell": 4}}, "PBEsol against r²SCAN+rVV10": {"on_each_member's_sign": {"agree": 6, "disagree": 0}, "on_each_pair's_order": {"agree": 11, "disagree": 0, "too_close_to_tell": 4}, "mean_difference": -0.0417, "mean_absolute_difference_as_percent_of_the_mean_size": 9.7, "mean_absolute_difference_in_changes_between_members_as_percent_of_their_mean_size": 30.9}, "rev-vdW-DF2 against r²SCAN+rVV10": {"on_each_member's_sign": {"agree": 5, "disagree": 0}, "on_each_pair's_order": {"agree": 7, "disagree": 0, "too_close_to_tell": 3}, "mean_difference": -0.152, "mean_absolute_difference_as_percent_of_the_mean_size": 22.3, "mean_absolute_difference_in_changes_between_members_as_percent_of_their_mean_size": 40.0}}}]}